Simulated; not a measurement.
{"series": "Adsorption of compounds of Zr on TiN(111), with a full layer of O in the places of the next N", "what_changes": "the ligands", "about": "These values are gathered from the members' own records, and the series may have further members that aren't given here. A pair of members is compared in the methods that have both. The methods disagree on it if two put it in opposite orders, each by more than any stated margin, and it's otherwise too close to tell if one is within that margin. Signs are counted likewise. A percentage is null where the mean size is within the margin. Agreement between methods doesn't show that they're right.", "quantities": [{"quantity": "adsorption energy, in eV", "methods_and_checks": ["Plane-wave PAW DFT, with one adsorbate in a periodic slab's cell. A learned potential proposed the poses, r²SCAN+rVV10 relaxed the best, and the other functionals took its lowest structure, which they relaxed again on metals and left as it was elsewhere, so another form may be lower in them. Each value is for the lowest structure found in which the adsorbate stays whole, counted from the clean slab and the free adsorbate, and is negative for binding. A member that reacted in every start, or in effect in its lowest structure, is missing. Reactions weren't searched for and no barrier was calculated, so a member with no remark on a lower product may be only metastable too. Members can also differ in their cell, as each one's coverage shows, and unlike surfaces in their slab's thickness and in how fully they're ended."], "members": [{"member": "ZrCl4", "note": "1.1 per nm²; no bond to the surface; the search also met a lower product of a reaction, at -1.63 eV in r²SCAN+rVV10; its class is unchecked against measurements", "r²SCAN+rVV10": -0.49, "rev-vdW-DF2": -0.4, "vdW-DF2": -0.45}, {"member": "Zr(NMe2)4", "note": "0.7 per nm²; N bonded to the surface's Ti at 1.97 Å, with 1 Zr–N bond much stretched, with 6 Ti–N bonds of the slab opened; the search also met a lower product of a reaction, at -2.82 eV in r²SCAN+rVV10; its class is unchecked against measurements; its own record has a doubt", "r²SCAN+rVV10": -2.47, "rev-vdW-DF2": -2.08, "vdW-DF2": -2.94}, {"member": "ZrCp(NMe2)3", "note": "0.7 per nm²; N bonded to the surface's Ti at 2.03 Å, with 3 Ti–N bonds of the slab opened; its class is unchecked against measurements", "r²SCAN+rVV10": -2.11, "rev-vdW-DF2": -1.83, "vdW-DF2": -2.32}, {"member": "Zr(NEtMe)4", "note": "0.7 per nm²; N bonded to the surface's Ti at 2.03 Å, with 3 Ti–N bonds of the slab opened; its class is unchecked against measurements", "r²SCAN+rVV10": -2.18, "rev-vdW-DF2": -1.91, "vdW-DF2": -2.45}], "agreement": {"margin": 0.05, "all methods": {"on_each_member's_sign": {"agree": 4, "disagree": 0}, "on_each_pair's_order": {"agree": 6, "disagree": 0}}, "rev-vdW-DF2 against r²SCAN+rVV10": {"on_each_member's_sign": {"agree": 4, "disagree": 0}, "on_each_pair's_order": {"agree": 6, "disagree": 0}, "mean_difference": 0.258, "mean_absolute_difference_as_percent_of_the_mean_size": 14.2, "mean_absolute_difference_in_changes_between_members_as_percent_of_their_mean_size": 15.1}, "vdW-DF2 against r²SCAN+rVV10": {"on_each_member's_sign": {"agree": 4, "disagree": 0}, "on_each_pair's_order": {"agree": 6, "disagree": 0}, "mean_difference": -0.227, "mean_absolute_difference_as_percent_of_the_mean_size": 13.7, "mean_absolute_difference_in_changes_between_members_as_percent_of_their_mean_size": 26.5}}}]}